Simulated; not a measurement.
{"subject": "Diffusion of As in place of Si, with one Si vacancy, at charge 0, along the Σ3 (111)[1-10] symmetric tilt boundary of Si (diamond)", "series": ["Vacancies, alone or with a guest, diffusing along the Σ3 (111)[1-10] symmetric tilt boundary of Si (diamond), in which the moving element or its charge changes", "Diffusion of As in place of Si, with one Si vacancy, at charge 0, along grain boundaries of Si (diamond), in which the boundary changes"], "method": "Plane-wave PAW r²SCAN, at a cutoff of 390 eV, with no spin–orbit coupling, zero-point energy, tunnelling or entropy. The periodic cell has 180 sites and one defect, 11.5 Å from its images. Its size is fixed, as are the atoms at its second boundary, 15.7 Å away. The perfect crystal's cell has 216 sites, and meshes that are about as dense. A learned potential proposed the defect's forms and the hops between them, some of several atoms at once, within about 4.5 Å of the boundary. An optimiser of ours then relaxed on r²SCAN's forces the forms that might be lowest, and the forms and saddles of the lowest routes, aiming at 0.03 eV/Å, on 4 k-points and with a Gaussian smearing of 0.01 eV. Hops in which atoms pass from site to site in a ring round the cell were left out. Each relaxed hop was traced from end to end, in steps that move no atom by more than about 0.7 Å, so a short one may have no points but its ends and its top. No frequencies were calculated. Each energy is a single point on 4 k-points, with a search for lower electronic states, extrapolated from a smearing of 0.01 eV. In the hybrids that search is the program's lighter one. The other methods are such single points on r²SCAN's deciding structures, on 4 k-points, scaled to their own volume of Si: HSE06 (300 eV, lengths × 0.999), DD-PBE0 (300 eV, lengths × 1.0024) and PBEsol (300 eV, lengths × 0.9978). Lengths, charges and moments are r²SCAN's. DD-PBE0 is a dielectric-dependent hybrid, whose share of exact exchange, 0.085, is one over r²SCAN's electronic permittivity of the host. Levels are means over the k-points, counted from the perfect crystal's valence edge. One with little share near the defect is the host's. A route is a chain of hops that carries As on without end, at least partly along the named direction, and its migration barrier is its highest point over that defect's lowest form. A guest and its vacancy or extra atom travel together, within about half the cell's width, so routes on which they part are left out. Each migration barrier counts from the lowest state in its own cell, so where the boundary binds the mover it can have a higher one than the crystal and still carry more.", "known_errors": "In random cases with a gap, a second search, twice as hard and on another potential, changed the easiest direction's value by 0.14 eV on average (10% of the mean value), and by over 0.1 eV in 2 of 12, and the other direction's by 0.05 eV on average (3% of the mean value), and by over 0.1 eV in 1 of 10. In tests, mostly of metals' grain boundaries, a new search in a cell of about twice the area changed the easiest direction's value by 0.15 eV on average (8% of the mean value), and by over 0.1 eV in 7 of 12, and the other direction's by 0.13 eV on average (6% of the mean value), and by over 0.1 eV in 3 of 11. One ordered boundary or interface at 0 K isn't a real one, which is more disordered and has many routes.", "lab_check": "Too few measurements could be compared to pass or fail our migration barriers in semiconductors. The mean error of r²SCAN was 1.39 eV for 5 activation energies of guests in polycrystalline Si, two of them of one guest (51% of their size, with 4 of ours too low). A dopant's measured one includes the cost of forming the defect that carries it, which a migration barrier doesn't. Counted instead from the dopant on its site, as we did only afterwards, As's two values are 30 and 33% too low.", "clean_boundary": {"method": "r²SCAN", "crystal": "diamond", "sigma": 3, "disorientation_deg": 60.0, "energy_J_m2": 0.018, "excess_volume_A": 0.02, "roomiest_hole_radius_A": 2.52, "roomiest_hole_radius_in_the_bulk_A": 2.36, "repeat_in_coincidence_cells": 1, "found_by": "A search of 1,403 trials on interatomic potentials, ranked by the learned PET-MAD, varied the grains' slide, the boundary's number of atoms and its repeat, at the crystal's composition. r²SCAN relaxed the lowest candidates, and this is the lowest of those that ended soundly, or the simplest that ties with it."}, "gap_of_the_perfect_crystal_eV": {"r²SCAN": 0.77, "HSE06": 1.13, "DD-PBE0": 0.99, "PBEsol": 0.47}, "in_the_perfect_crystal": [{"defect": "As in place of Si, with one Si vacancy", "searched": {"PET-MAD": {"starts": 13, "forms": 4, "paths": 10}, "r²SCAN": {"forms": 3, "paths": 3, "further_tops_looked_at": 8}}, "forms": [{"form": "A", "As": {"neighbours_A": {"Si": [2.4, 2.4, 2.41]}, "next_atom_beyond_those_A": 3.55, "Voronoi_volume_A3": 24.2, "from_the_nearest_Si_site_A": 0.16, "Bader_charge_e": -0.92, "moment_muB": 0.02}, "emptiest_Si_site_before_it_was_emptied": {"neighbours_A": {"Si": [2.36, 2.36, 2.36, 2.36]}, "next_atom_beyond_those_A": 3.85, "Voronoi_volume_A3": 20.2}, "nearest_atom_to_that_site_now_A": 2.03, "As_to_that_A": 2.2, "levels": {"r²SCAN": {"highest_filled": {"eV": 0.03, "share_near_the_defect": 0.31}, "lowest_empty": {"eV": 0.67, "share_near_the_defect": 0.38}, "cell_moment_muB": 1.0}, "HSE06": {"highest_filled": {"eV": 0.08, "share_near_the_defect": 0.34}, "lowest_empty": {"eV": 1.01, "share_near_the_defect": 0.39}, "cell_moment_muB": 1.0}}, "over_the_lowest_form_eV": {"r²SCAN": 0.0}}, {"form": "B", "As": {"neighbours_A": {"Si": [2.4, 2.41, 2.42, 2.42]}, "next_atom_beyond_those_A": 3.72, "Voronoi_volume_A3": 21.1, "from_the_nearest_Si_site_A": 0.06, "Bader_charge_e": -1.19, "moment_muB": 0.0}, "emptiest_Si_site_before_it_was_emptied": {"neighbours_A": {"Si": [2.36, 2.36, 2.36, 2.36]}, "next_atom_beyond_those_A": 3.85, "Voronoi_volume_A3": 20.2}, "nearest_atom_to_that_site_now_A": 1.93, "As_to_that_A": 3.87, "levels": {"r²SCAN": {"highest_filled": {"eV": 0.18, "share_near_the_defect": 0.41}, "lowest_empty": {"eV": 0.69, "share_near_the_defect": 0.36}, "cell_moment_muB": 1.0}}, "over_the_lowest_form_eV": {"r²SCAN": 1.01}}, {"form": "C", "As": {"neighbours_A": {"Si": [2.42, 2.42, 2.43, 2.43]}, "next_atom_beyond_those_A": 3.84, "Voronoi_volume_A3": 21.4, "from_the_nearest_Si_site_A": 0.02, "Bader_charge_e": -1.21, "moment_muB": 0.0}, "emptiest_Si_site_before_it_was_emptied": {"neighbours_A": {"Si": [2.36, 2.36, 2.36, 2.36]}, "next_atom_beyond_those_A": 3.85, "Voronoi_volume_A3": 20.2}, "nearest_atom_to_that_site_now_A": 2.11, "As_to_that_A": 4.5, "levels": {"r²SCAN": {"highest_filled": {"eV": 0.19, "share_near_the_defect": 0.37}, "lowest_empty": {"eV": 0.77, "share_near_the_defect": 0.38}, "cell_moment_muB": 3.0}}, "over_the_lowest_form_eV": {"r²SCAN": 1.04}}], "main_hops": [{"hop": 1, "between_forms": ["A", "A"], "atoms_that_move_A": [["As", 2.04]], "As_at_the_top": {"neighbours_A": {"Si": [2.78, 2.79, 2.83, 2.83, 2.86, 2.86]}, "next_atom_beyond_those_A": 3.99, "Voronoi_volume_A3": 22.7, "Bader_charge_e": -0.28, "moment_muB": -0.02}, "levels": {"r²SCAN": {"highest_filled": {"eV": 0.05, "share_near_the_defect": 0.31}, "lowest_empty": {"eV": 0.41, "share_near_the_defect": 0.45}, "cell_moment_muB": -1.0}}, "top_over_its_two_ends_eV": {"r²SCAN": [1.08, 1.08]}, "top_over_the_lowest_form_eV": {"r²SCAN": 1.08}}, {"hop": 2, "between_forms": ["B", "A"], "atoms_that_move_A": [["Si", 1.73]], "Si_at_the_top": {"neighbours_A": {"Si": [2.42, 2.51], "As": [2.45]}, "next_atom_beyond_those_A": 2.98, "Voronoi_volume_A3": 22.0, "Bader_charge_e": 0.27, "moment_muB": -0.0}, "levels": {"r²SCAN": {"highest_filled": {"eV": 0.42, "share_near_the_defect": 0.45}, "lowest_empty": {"eV": 0.64, "share_near_the_defect": 0.46}}, "HSE06": {"highest_filled": {"eV": 0.36, "share_near_the_defect": 0.44}, "lowest_empty": {"eV": 0.83, "share_near_the_defect": 0.49}, "cell_moment_muB": 1.0}}, "top_over_its_two_ends_eV": {"r²SCAN": [0.12, 1.13]}, "top_over_the_lowest_form_eV": {"r²SCAN": 1.13}}, {"hop": 3, "between_forms": ["B", "C"], "atoms_that_move_A": [["Si", 1.69]], "Si_at_the_top": {"neighbours_A": {"Si": [2.4, 2.45, 2.46]}, "next_atom_beyond_those_A": 3.09, "Voronoi_volume_A3": 21.7, "Bader_charge_e": 0.15, "moment_muB": -0.09}, "levels": {"r²SCAN": {"highest_filled": {"eV": 0.22, "share_near_the_defect": 0.46}, "lowest_empty": {"eV": 0.71, "share_near_the_defect": 0.48}, "cell_moment_muB": -1.0}, "HSE06": {"highest_filled": {"eV": 0.31, "share_near_the_defect": 0.49}, "lowest_empty": {"eV": 1.03, "share_near_the_defect": 0.5}, "cell_moment_muB": 1.0}}, "top_over_its_two_ends_eV": {"r²SCAN": [0.13, 0.09]}, "top_over_the_lowest_form_eV": {"r²SCAN": 1.14}}], "lowest_route_in_any_direction": {"hops_in_a_repeat": 18, "repeat_A": 3.85, "highest_hop": 3, "migration_barrier_eV": {"r²SCAN": 1.14, "HSE06": 1.17, "DD-PBE0": 1.11, "PBEsol": 0.97}}}], "at_the_boundary": [{"defect": "As in place of Si, with one Si vacancy", "searched": {"PET-MAD": {"starts": 50, "forms": 17, "paths": 41}, "r²SCAN": {"forms": 14, "paths": 7, "further_tops_looked_at": 13}}, "forms": [{"form": "A", "As": {"height_A": 4.13, "neighbours_A": {"Si": [2.41, 2.41, 2.41]}, "next_atom_beyond_those_A": 3.65, "Voronoi_volume_A3": 24.8, "from_the_nearest_Si_site_A": 0.2, "Bader_charge_e": -0.83, "moment_muB": -0.01}, "emptiest_Si_site_before_it_was_emptied": {"height_A": 1.98, "neighbours_A": {"Si": [2.36, 2.36, 2.36, 2.36]}, "next_atom_beyond_those_A": 3.85, "Voronoi_volume_A3": 20.0}, "nearest_atom_to_that_site_now_A": 2.15, "As_to_that_A": 2.15, "levels": {"r²SCAN": {"highest_filled": {"eV": 0.35, "share_near_the_defect": 0.49}, "lowest_empty": {"eV": 0.63, "share_near_the_defect": 0.49}, "cell_moment_muB": -0.5}, "HSE06": {"highest_filled": {"eV": 0.62, "share_near_the_defect": 0.5}, "lowest_empty": {"eV": 0.91, "share_near_the_defect": 0.5}, "cell_moment_muB": 0.5}}, "over_the_lowest_form_eV": {"r²SCAN": 0.0}}, {"form": "B", "As": {"height_A": 1.23, "neighbours_A": {"Si": [2.4, 2.41, 2.42]}, "next_atom_beyond_those_A": 3.55, "Voronoi_volume_A3": 24.4, "from_the_nearest_Si_site_A": 0.14, "Bader_charge_e": -0.9, "moment_muB": 0.02}, "emptiest_Si_site_before_it_was_emptied": {"height_A": 1.98, "neighbours_A": {"Si": [2.36, 2.36, 2.36, 2.36]}, "next_atom_beyond_those_A": 3.85, "Voronoi_volume_A3": 20.0}, "nearest_atom_to_that_site_now_A": 1.96, "As_to_that_A": 2.24, "levels": {"r²SCAN": {"highest_filled": {"eV": 0.48, "share_near_the_defect": 0.46}, "lowest_empty": {"eV": 0.76, "share_near_the_defect": 0.39}, "cell_moment_muB": 0.5}}, "over_the_lowest_form_eV": {"r²SCAN": 0.08}}, {"form": "C", "As": {"height_A": 1.95, "neighbours_A": {"Si": [2.39, 2.4, 2.42]}, "next_atom_beyond_those_A": 3.55, "Voronoi_volume_A3": 24.1, "from_the_nearest_Si_site_A": 0.15, "Bader_charge_e": -0.91, "moment_muB": 0.04}, "emptiest_Si_site_before_it_was_emptied": {"height_A": 1.19, "neighbours_A": {"Si": [2.36, 2.36, 2.36, 2.38]}, "next_atom_beyond_those_A": 3.85, "Voronoi_volume_A3": 20.5}, "nearest_atom_to_that_site_now_A": 1.98, "As_to_that_A": 2.22, "levels": {"r²SCAN": {"highest_filled": {"eV": 0.05, "share_near_the_defect": 0.4}, "lowest_empty": {"eV": 0.66, "share_near_the_defect": 0.43}, "cell_moment_muB": 1.0}}, "over_the_lowest_form_eV": {"r²SCAN": 0.1}}, {"form": "D", "As": {"height_A": 1.95, "neighbours_A": {"Si": [2.39, 2.4, 2.42]}, "next_atom_beyond_those_A": 3.54, "Voronoi_volume_A3": 24.1, "from_the_nearest_Si_site_A": 0.15, "Bader_charge_e": -0.92, "moment_muB": 0.04}, "emptiest_Si_site_before_it_was_emptied": {"height_A": 1.19, "neighbours_A": {"Si": [2.36, 2.36, 2.36, 2.38]}, "next_atom_beyond_those_A": 3.85, "Voronoi_volume_A3": 20.5}, "nearest_atom_to_that_site_now_A": 1.98, "As_to_that_A": 2.22, "levels": {"r²SCAN": {"highest_filled": {"eV": 0.05, "share_near_the_defect": 0.37}, "lowest_empty": {"eV": 0.67, "share_near_the_defect": 0.43}, "cell_moment_muB": 1.0}}, "over_the_lowest_form_eV": {"r²SCAN": 0.1}}, {"form": "E", "As": {"height_A": 1.97, "neighbours_A": {"Si": [2.41, 2.44, 2.44, 2.44]}, "next_atom_beyond_those_A": 3.82, "Voronoi_volume_A3": 21.4, "from_the_nearest_Si_site_A": 0.01, "Bader_charge_e": -1.17, "moment_muB": -0.01}, "emptiest_Si_site_before_it_was_emptied": {"height_A": 1.98, "neighbours_A": {"Si": [2.36, 2.36, 2.36, 2.36]}, "next_atom_beyond_those_A": 3.85, "Voronoi_volume_A3": 20.0}, "nearest_atom_to_that_site_now_A": 2.15, "As_to_that_A": 3.95, "levels": {"r²SCAN": {"highest_filled": {"eV": 0.55, "share_near_the_defect": 0.53}, "lowest_empty": {"eV": 0.74, "share_near_the_defect": 0.5}, "cell_moment_muB": -1.5}}, "over_the_lowest_form_eV": {"r²SCAN": 1.03}}], "main_hops": [{"hop": 1, "between_forms": ["B", "D"], "atoms_that_move_A": [["As", 2.1]], "As_at_the_top": {"height_A": 1.72, "neighbours_A": {"Si": [2.64, 2.74, 2.81, 2.9, 2.95, 3.02]}, "next_atom_beyond_those_A": 3.88, "Voronoi_volume_A3": 22.9, "Bader_charge_e": -0.31, "moment_muB": 0.0}, "levels": {"r²SCAN": {"highest_filled": {"eV": 0.31, "share_near_the_defect": 0.47}, "lowest_empty": {"eV": 0.46, "share_near_the_defect": 0.5}, "cell_moment_muB": 0.5}}, "top_over_its_two_ends_eV": {"r²SCAN": [1.0, 0.98]}, "top_over_the_lowest_form_eV": {"r²SCAN": 1.08}}, {"hop": 2, "between_forms": ["one that isn't listed", "one that isn't listed"], "atoms_that_move_A": [["Si", 1.92], ["Si", 1.92]], "Si_at_the_top": {"height_A": 1.6, "neighbours_A": {"Si": [2.6, 2.67, 2.69, 2.73, 2.77, 2.83]}, "next_atom_beyond_those_A": 3.81, "Voronoi_volume_A3": 20.3, "Bader_charge_e": 0.17, "moment_muB": -0.0}, "levels": {"r²SCAN": {"highest_filled": {"eV": 0.21, "share_near_the_defect": 0.52}, "lowest_empty": {"eV": 0.72, "share_near_the_defect": 0.46}}, "HSE06": {"highest_filled": {"eV": 0.34, "share_near_the_defect": 0.55}, "lowest_empty": {"eV": 1.03, "share_near_the_defect": 0.49}}}, "top_over_the_lowest_form_eV": {"r²SCAN": 1.16}}, {"hop": 3, "between_forms": ["E", "C"], "atoms_that_move_A": [["Si", 1.96], ["Si", 1.95]], "Si_at_the_top": {"height_A": 0.87, "neighbours_A": {"As": [2.41], "Si": [2.43, 2.43, 2.66]}, "next_atom_beyond_those_A": 3.59, "Voronoi_volume_A3": 22.1, "Bader_charge_e": 0.27, "moment_muB": -0.0}, "levels": {"r²SCAN": {"highest_filled": {"eV": 0.27, "share_near_the_defect": 0.5}, "lowest_empty": {"eV": 0.76, "share_near_the_defect": 0.4}}, "HSE06": {"highest_filled": {"eV": 0.42, "share_near_the_defect": 0.53}, "lowest_empty": {"eV": 1.08, "share_near_the_defect": 0.46}}}, "top_over_its_two_ends_eV": {"r²SCAN": [0.14, 1.07]}, "top_over_the_lowest_form_eV": {"r²SCAN": 1.17}}], "lowest_route_along_[1-10]": {"hops_in_a_repeat": 11, "repeat_A": {"[1-10]": 1.92, "[11-2]": 3.33}, "highest_hop": 3, "migration_barrier_eV": {"r²SCAN": 1.17, "HSE06": 1.13, "DD-PBE0": 1.07, "PBEsol": 0.76}}, "lowest_route_along_[11-2]": {"hops_in_a_repeat": 11, "repeat_A": {"[1-10]": 1.92, "[11-2]": 3.33}, "highest_hop": 3, "migration_barrier_eV": {"r²SCAN": 1.17, "HSE06": 1.13, "DD-PBE0": 1.07, "PBEsol": 0.76}}}], "result": {"in the perfect crystal": {"migration_barrier_eV": {"r²SCAN": 1.14, "HSE06": 1.17, "DD-PBE0": 1.11, "PBEsol": 0.97}}, "along [1-10]": {"migration_barrier_eV": {"r²SCAN": 1.17, "HSE06": 1.13, "DD-PBE0": 1.07, "PBEsol": 0.76}}, "along [11-2]": {"migration_barrier_eV": {"r²SCAN": 1.17, "HSE06": 1.13, "DD-PBE0": 1.07, "PBEsol": 0.76}}, "segregation_energy_eV_negative_if_bound": {"r²SCAN": -0.12, "HSE06": -0.02, "DD-PBE0": -0.12, "PBEsol": -0.14}, "easiest_top_over_the_lowest_state_in_the_perfect_crystal_eV": {"r²SCAN": 1.05, "HSE06": 1.1, "DD-PBE0": 0.95, "PBEsol": 0.62}, "easiest_direction_less_the_perfect_crystal_eV": {"r²SCAN": 0.03, "HSE06": -0.05, "DD-PBE0": -0.04, "PBEsol": -0.21}, "agreement": "In PBEsol the migration barrier is lower along the boundary. In r²SCAN, HSE06 and DD-PBE0 the difference is within 0.05 eV of zero. They span 0.24 eV, or 114% of the largest.", "with_the_segregation_energy_counted": {"about": "That difference plus the segregation energy is the change in the activation energy of the flux that this defect carries, while it's dilute and in equilibrium with the perfect crystal. A strongly bound one soon fills its sites, and then gains less. Another defect may carry more.", "easiest_direction_less_the_perfect_crystal_eV": {"r²SCAN": -0.09, "HSE06": -0.07, "DD-PBE0": -0.16, "PBEsol": -0.34}, "agreement": "The methods agree on the sign. In r²SCAN, HSE06, DD-PBE0 and PBEsol that flux has a lower activation energy along the boundary. They span 0.27 eV, or 79% of the largest."}, "log10_rates": {"about": "The common logarithm of (kT/h) exp(−E/kT), per second, with that migration barrier as E. The prefactor is assumed, and entropies and correlation are left out, so it may be off by a few powers of ten. It's for a defect that is already there.", "at_400_C": {"easiest direction": {"r²SCAN": 4.4, "HSE06": 4.7, "DD-PBE0": 5.1, "PBEsol": 7.5, "spread": 3.1}, "perfect crystal": {"r²SCAN": 4.6, "HSE06": 4.4, "DD-PBE0": 4.8, "PBEsol": 5.9, "spread": 1.5}}, "at_1000_C": {"easiest direction": {"r²SCAN": 8.8, "HSE06": 9.0, "DD-PBE0": 9.2, "PBEsol": 10.4, "spread": 1.6}, "perfect crystal": {"r²SCAN": 8.9, "HSE06": 8.8, "DD-PBE0": 9.0, "PBEsol": 9.6, "spread": 0.8}}}}, "structures": {"of": "As in place of Si, with one Si vacancy, at the boundary, relaxed in r²SCAN", "cell_A": [[11.549, 0.0, 0.0], [5.7745, 10.0017, 0.0], [0.0, 0.0, 31.4711]], "boundary_at_z_A": 15.74, "symbols": "Si Si Si Si Si Si Si Si Si Si Si Si Si Si Si Si Si Si Si Si Si Si Si Si Si Si Si Si Si Si Si Si Si Si Si Si Si Si Si Si Si Si Si Si Si Si Si Si Si Si Si Si Si Si Si Si Si Si Si Si Si Si Si Si Si Si Si Si Si Si Si Si Si Si Si Si Si Si Si Si Si Si Si Si Si Si Si Si Si Si Si Si Si Si Si Si Si Si Si Si Si Si Si Si Si Si Si Si Si Si Si Si Si Si Si Si Si Si Si Si Si Si Si Si Si Si Si Si Si Si Si Si Si Si Si Si Si Si Si Si Si Si Si Si Si Si Si Si Si Si Si Si Si Si Si Si Si Si Si Si Si Si Si Si Si Si Si Si Si Si Si Si Si Si Si Si Si Si As", "lowest_form_A": [[3.85, 1.11, 1.19], [1.92, 0.0, 1.98], [1.92, 0.0, 29.49], [3.85, 1.11, 30.28], [5.77, 4.44, 1.19], [3.85, 3.33, 1.98], [3.85, 3.33, 29.49], [5.77, 4.44, 30.28], [7.7, 7.78, 1.19], [5.77, 6.67, 1.98], [5.77, 6.67, 29.49], [7.7, 7.78, 30.28], [7.7, 1.11, 1.19], [5.77, 0.0, 1.98], [5.77, 0.0, 29.49], [7.7, 1.11, 30.28], [9.62, 4.44, 1.19], [7.7, 3.33, 1.98], [7.7, 3.33, 29.49], [9.62, 4.44, 30.28], [11.55, 7.78, 1.19], [9.62, 6.67, 1.98], [9.62, 6.67, 29.49], [11.55, 7.78, 30.28], [11.55, 1.11, 1.19], [9.62, 0.0, 1.98], [9.62, 0.0, 29.49], [11.55, 1.11, 30.28], [13.47, 4.44, 1.19], [11.55, 3.33, 1.98], [11.55, 3.33, 29.49], [13.47, 4.44, 30.28], [15.4, 7.78, 1.19], [13.47, 6.67, 1.98], [13.47, 6.67, 29.49], [15.4, 7.78, 30.28], [1.92, 0.0, 4.33], [1.92, 2.22, 5.11], [1.92, 2.23, 7.46], [3.84, 1.11, 8.25], [3.82, 1.1, 10.6], [1.93, 2.16, 14.58], [1.93, 2.22, 16.93], [1.93, -0.0, 17.74], [1.93, 0.0, 20.09], [3.85, 1.11, 20.86], [3.85, 1.11, 23.22], [1.93, 2.22, 24.0], [1.92, 2.22, 26.35], [1.92, 0.0, 27.14], [3.85, 3.34, 4.33], [3.85, 5.56, 5.12], [3.85, 5.56, 7.48], [5.77, 4.45, 8.27], [5.77, 4.45, 10.63], [3.84, 3.32, 11.4], [3.83, 3.3, 13.76], [3.85, 5.56, 14.55], [3.85, 5.56, 16.92], [3.86, 3.33, 17.71], [3.85, 3.33, 20.07], [5.78, 4.45, 20.86], [5.78, 4.45, 23.21], [3.85, 5.56, 24.0], [3.85, 5.56, 26.35], [3.85, 3.33, 27.14], [5.77, 6.67, 4.33], [5.77, 8.89, 5.11], [5.77, 8.89, 7.46], [7.7, 7.78, 8.25], [7.7, 7.81, 10.6], [5.78, 6.69, 11.4], [5.8, 6.7, 13.76], [5.83, 8.92, 14.58], [5.78, 8.89, 16.93], [5.78, 6.67, 17.71], [5.78, 6.67, 20.07], [7.7, 7.78, 20.86], [7.7, 7.78, 23.22], [5.78, 8.89, 24.0], [5.78, 8.89, 26.35], [5.77, 6.67, 27.14], [5.78, 0.0, 4.33], [5.78, 2.22, 5.12], [5.78, 2.22, 7.48], [7.7, 1.11, 8.27], [7.7, 1.11, 10.63], [5.75, 0.0, 11.41], [5.72, -0.0, 13.77], [5.78, 2.22, 14.55], [5.78, 2.22, 16.92], [5.78, 0.0, 17.71], [5.78, 0.0, 20.07], [7.7, 1.11, 20.86], [7.7, 1.11, 23.21], [5.78, 2.22, 24.0], [5.78, 2.22, 26.36], [5.78, 0.0, 27.14], [7.7, 3.34, 4.33], [7.7, 5.56, 5.12], [7.7, 5.56, 7.48], [9.62, 4.45, 8.27], [9.63, 4.45, 10.63], [7.7, 3.34, 11.4], [7.7, 3.34, 13.76], [7.7, 5.56, 14.55], [7.7, 5.56, 16.92], [7.7, 3.34, 17.72], [7.7, 3.34, 20.07], [9.62, 4.45, 20.86], [9.62, 4.44, 23.21], [7.7, 5.56, 24.0], [7.7, 5.56, 26.36], [7.7, 3.33, 27.14], [9.62, 6.67, 4.33], [9.62, 8.89, 5.11], [9.63, 8.89, 7.46], [11.55, 7.78, 8.26], [11.55, 7.78, 10.62], [9.62, 6.69, 11.41], [9.6, 6.72, 13.77], [9.54, 8.94, 14.57], [9.63, 8.89, 16.92], [9.62, 6.67, 17.71], [9.62, 6.67, 20.07], [11.55, 7.78, 20.85], [11.55, 7.78, 23.21], [9.63, 8.89, 24.0], [9.62, 8.89, 26.35], [9.62, 6.67, 27.14], [9.62, 0.0, 4.33], [9.62, 2.22, 5.12], [9.62, 2.23, 7.48], [11.55, 1.11, 8.24], [11.58, 1.1, 10.59], [9.64, 0.0, 11.4], [9.67, 0.0, 13.76], [9.63, 2.22, 14.55], [9.62, 2.22, 16.92], [9.62, 0.0, 17.71], [9.63, 0.0, 20.07], [11.55, 1.11, 20.86], [11.55, 1.11, 23.22], [9.62, 2.22, 24.0], [9.62, 2.22, 26.36], [9.62, 0.0, 27.14], [11.55, 3.34, 4.33], [11.55, 5.56, 5.12], [11.55, 5.56, 7.48], [13.47, 4.45, 8.26], [13.47, 4.45, 10.62], [11.56, 3.32, 11.4], [11.57, 3.29, 13.76], [11.55, 5.56, 14.55], [11.55, 5.56, 16.92], [11.55, 3.33, 17.71], [11.55, 3.34, 20.07], [13.48, 4.45, 20.85], [13.48, 4.45, 23.21], [11.55, 5.56, 24.0], [11.55, 5.56, 26.35], [11.55, 3.33, 27.14], [13.47, 6.67, 4.33], [13.47, 8.89, 5.12], [13.47, 8.89, 7.48], [15.4, 7.78, 8.26], [15.4, 7.78, 10.62], [13.47, 6.67, 11.4], [13.47, 6.67, 13.76], [13.47, 8.89, 14.54], [13.48, 8.89, 16.92], [13.48, 6.67, 17.71], [13.48, 6.67, 20.07], [15.4, 7.78, 20.85], [15.4, 7.78, 23.21], [13.48, 8.89, 24.0], [13.47, 8.89, 26.35], [13.47, 6.67, 27.14], [1.92, 0.0, 11.61]], "top_of_the_easiest_route_A": [[3.85, 1.11, 1.19], [1.92, 0.0, 1.98], [1.92, 0.0, 29.49], [3.85, 1.11, 30.28], [5.77, 4.44, 1.19], [3.85, 3.33, 1.98], [3.85, 3.33, 29.49], [5.77, 4.44, 30.28], [7.7, 7.78, 1.19], [5.77, 6.67, 1.98], [5.77, 6.67, 29.49], [7.7, 7.78, 30.28], [7.7, 1.11, 1.19], [5.77, 0.0, 1.98], [5.77, 0.0, 29.49], [7.7, 1.11, 30.28], [9.62, 4.44, 1.19], [7.7, 3.33, 1.98], [7.7, 3.33, 29.49], [9.62, 4.44, 30.28], [11.55, 7.78, 1.19], [9.62, 6.67, 1.98], [9.62, 6.67, 29.49], [11.55, 7.78, 30.28], [11.55, 1.11, 1.19], [9.62, 0.0, 1.98], [9.62, 0.0, 29.49], [11.55, 1.11, 30.28], [13.47, 4.44, 1.19], [11.55, 3.33, 1.98], [11.55, 3.33, 29.49], [13.47, 4.44, 30.28], [15.4, 7.78, 1.19], [13.47, 6.67, 1.98], [13.47, 6.67, 29.49], [15.4, 7.78, 30.28], [1.92, -0.02, 4.34], [1.92, 2.2, 5.12], [1.92, 2.18, 7.48], [3.85, 1.07, 8.27], [3.86, 1.06, 10.63], [1.92, -0.08, 11.32], [1.92, 2.0, 14.86], [1.94, 1.09, 17.37], [1.93, 0.25, 19.84], [3.84, 1.17, 20.86], [3.85, 1.15, 23.21], [1.92, 2.26, 24.0], [1.92, 2.24, 26.35], [1.92, 0.02, 27.14], [3.85, 3.31, 4.34], [3.85, 5.53, 5.13], [3.85, 5.51, 7.49], [5.76, 4.4, 8.3], [5.75, 4.37, 10.66], [3.82, 3.26, 11.49], [3.79, 3.19, 13.87], [3.82, 5.45, 14.6], [3.83, 5.46, 16.97], [3.74, 3.15, 17.74], [3.87, 3.38, 20.07], [5.79, 4.53, 20.84], [5.78, 4.5, 23.2], [3.85, 5.59, 23.99], [3.85, 5.58, 26.35], [3.85, 3.35, 27.14], [5.78, 6.64, 4.34], [5.78, 8.86, 5.12], [5.77, 8.85, 7.48], [7.7, 7.73, 8.27], [7.7, 7.68, 10.62], [5.76, 6.6, 11.43], [5.75, 6.57, 13.78], [5.71, 8.8, 14.59], [5.9, 9.07, 16.93], [5.78, 6.75, 17.68], [5.79, 6.75, 20.04], [7.7, 7.97, 20.7], [7.7, 7.88, 23.11], [5.78, 8.93, 23.98], [5.78, 8.91, 26.34], [5.78, 6.69, 27.14], [5.77, -0.02, 4.34], [5.77, 2.2, 5.12], [5.77, 2.18, 7.48], [7.7, 1.08, 8.26], [7.7, 1.07, 10.62], [5.78, -0.05, 11.41], [5.79, -0.04, 13.76], [5.78, 2.17, 14.6], [5.78, 2.22, 16.97], [5.77, -0.0, 17.7], [5.76, 0.04, 20.06], [7.7, 1.14, 20.84], [7.7, 1.15, 23.2], [5.78, 2.27, 23.98], [5.78, 2.25, 26.34], [5.77, 0.02, 27.13], [7.7, 3.31, 4.34], [7.7, 5.53, 5.14], [7.7, 5.5, 7.5], [9.64, 4.4, 8.3], [9.65, 4.37, 10.66], [7.7, 3.28, 11.43], [7.7, 3.29, 13.78], [7.7, 5.51, 14.58], [7.7, 5.59, 16.95], [7.7, 3.37, 17.73], [7.7, 3.38, 20.08], [9.61, 4.53, 20.84], [9.62, 4.5, 23.2], [7.7, 5.64, 23.95], [7.7, 5.6, 26.32], [7.7, 3.37, 27.13], [9.62, 6.64, 4.34], [9.62, 8.86, 5.12], [9.62, 8.85, 7.48], [11.55, 7.74, 8.27], [11.56, 7.72, 10.63], [9.64, 6.6, 11.43], [9.64, 6.57, 13.78], [9.69, 8.8, 14.58], [9.5, 9.08, 16.93], [9.61, 6.76, 17.68], [9.61, 6.75, 20.04], [11.55, 7.82, 20.85], [11.55, 7.81, 23.2], [9.62, 8.93, 23.98], [9.62, 8.91, 26.34], [9.62, 6.69, 27.14], [9.62, -0.02, 4.34], [9.63, 2.2, 5.12], [9.63, 2.18, 7.48], [11.55, 1.07, 8.27], [11.53, 1.06, 10.63], [9.61, -0.06, 11.41], [9.61, -0.04, 13.76], [9.61, 2.17, 14.6], [9.62, 2.22, 16.96], [9.63, -0.01, 17.7], [9.64, 0.04, 20.06], [11.55, 1.17, 20.85], [11.55, 1.15, 23.21], [9.62, 2.27, 23.98], [9.62, 2.25, 26.34], [9.62, 0.02, 27.13], [11.55, 3.31, 4.34], [11.55, 5.53, 5.13], [11.55, 5.51, 7.49], [13.47, 4.4, 8.29], [13.47, 4.38, 10.65], [11.58, 3.26, 11.49], [11.6, 3.19, 13.87], [11.57, 5.46, 14.6], [11.56, 5.47, 16.97], [11.65, 3.16, 17.74], [11.53, 3.38, 20.07], [13.48, 4.47, 20.86], [13.47, 4.48, 23.21], [11.55, 5.59, 23.99], [11.55, 5.58, 26.35], [11.55, 3.35, 27.14], [13.47, 6.65, 4.34], [13.47, 8.87, 5.12], [13.47, 8.85, 7.48], [15.4, 7.74, 8.27], [15.39, 7.72, 10.63], [13.47, 6.6, 11.43], [13.47, 6.59, 13.78], [13.47, 8.82, 14.57], [13.47, 8.85, 16.94], [13.47, 6.62, 17.72], [13.47, 6.69, 20.08], [15.4, 7.82, 20.84], [15.4, 7.81, 23.2], [13.47, 8.92, 23.99], [13.47, 8.91, 26.35], [13.47, 6.69, 27.14], [1.92, -0.12, 13.71]]}, "run_times": ["search for forms and paths on the learned potential PET-MAD (179 atoms): 698 s on 16 vCPUs (AMD EPYC).", "r²SCAN relaxations of forms, paths and saddles in the DFT code, 14 runs (179 atoms): 11 to 122 s each on one H100.", "search for forms and paths on the learned potential PET-MAD, 18 runs (179 to 215 atoms): 3 to 767 s each on 8 vCPUs (AMD EPYC, Intel Xeon).", "force constants on the learned potential PET-MAD, from which DFT's optimiser starts, 3 runs (179 atoms): 40 to 133 s each on 8 vCPUs (AMD EPYC, Intel Xeon).", "r²SCAN single point, with a search for lower electronic states, in the DFT code, 9 runs (179 to 180 atoms): 591 to 1,821 s each on 8 vCPUs (AMD EPYC, AMD EPYC 9755, Intel Xeon).", "HSE06 stresses of the perfect crystal, for its lattice, in the DFT code (2 atoms): 7 s on 16 vCPUs (AMD EPYC).", "HSE06 single point, with a search for lower electronic states, in the DFT code, 5 runs (179 to 216 atoms): 26 to 47 s each on one H100.", "r²SCAN electronic permittivity of the perfect crystal (2 atoms): 3 s on 16 vCPUs (AMD EPYC).", "DD-PBE0 stresses of the perfect crystal, for its lattice, in the DFT code (2 atoms): 12 s on 16 vCPUs (AMD EPYC).", "DD-PBE0 single point, with a search for lower electronic states, in the DFT code, 4 runs (179 to 180 atoms): 22 to 47 s each on one H100.", "PBEsol stresses of the perfect crystal, for its lattice, in the DFT code (2 atoms): 3 s on 16 vCPUs (AMD EPYC).", "PBEsol single point, with a search for lower electronic states, in the DFT code, 7 runs (179 to 216 atoms): 182 to 767 s each on 8 vCPUs (AMD EPYC, AMD EPYC 9755, Intel Xeon).", "r²SCAN band edges of the perfect crystal (2 atoms): 3 s on 16 vCPUs (AMD EPYC).", "HSE06 band edges of the perfect crystal (2 atoms): 5 s on 16 vCPUs (AMD EPYC).", "DD-PBE0 band edges of the perfect crystal (2 atoms): 5 s on 16 vCPUs (AMD EPYC).", "PBEsol band edges of the perfect crystal (2 atoms): 3 s on 16 vCPUs (AMD EPYC).", "r²SCAN relaxations of forms, paths and saddles in the DFT code, 9 runs (215 atoms): 433 to 5,968 s each on 16 vCPUs (AMD EPYC, Intel Xeon).", "r²SCAN single point, with a search for lower electronic states, in the DFT code, 6 runs (215 atoms): 22 to 43 s each on one H200.", "HSE06 single point, with a search for lower electronic states, in the DFT code, 3 runs (215 atoms): 27 to 51 s each on one H200.", "DD-PBE0 single point, with a search for lower electronic states, in the DFT code, 4 runs (215 to 216 atoms): 28 to 39 s each on one H200.", "PBEsol single point, with a search for lower electronic states, in the DFT code, in which at least one calculation stopped for want of memory (215 atoms): 534 s on 8 vCPUs (AMD EPYC).", "PBEsol single point, with a search for lower electronic states, in the DFT code (215 atoms): 275 s on 16 vCPUs (AMD EPYC).", "r²SCAN single point, with a search for lower electronic states, in the DFT code (216 atoms): 206 s on 16 vCPUs (AMD EPYC)."]}